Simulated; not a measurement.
{"formula": "FrLiTe", "space_group": "P4/nmm", "property": "orbital make-up of the electronic states", "method": {"name": "r²SCAN+rVV10, with Löwdin's projections of the states", "program": "our DFT code", "known_error": "In our tests on 61 crystals, our DFT code and VASP agreed within 0.05 eV on a centre and 1 point on a share nine times in ten, but another choice of orbitals often changes a share by 10 to 60% of itself, and typically moves a centre by 0.1 eV, or by 0.3 for an early metal's d and 0.7 for a metal's p."}, "notes": ["Our DFT code projects the states on free atoms' orbitals, made orthogonal by Löwdin's method, and our own script averages over energy, so counts and shares are approximate.", "A shell's centre is the mean energy of the middle 80% of its filled states, over all its element's atoms, and its marks are the means around their 10% and 90% points. Its count includes its share of the bonds, so a formally empty shell has one too.", "Energies are from the valence-band top, and states are counted down to −17 eV. A shell may have gaps between its marks, so its centre is a mean and needn't be a level. Weight in a distant band can pull a mark far out, and the centre too.", "The shares of the highest filled and the lowest empty state are means over any states that are degenerate with them. Those within 0.3 eV can differ, since a flatter band nearby can outweigh that state.", "These states are calculated without spin–orbit coupling, which would split Te 5p.", "The remaining notes are on the crystal's structure and ground state.", "Nearly all the compounds of Fr from which the hull is built are copies of like elements' compounds, so a missing competing phase is likelier than usual.", "The gap in r²SCAN+rVV10 is typically 20 to 30% too narrow, by our tests.", "With spin–orbit coupling a gap in r²SCAN+rVV10 is usually too narrow, so it needn't be nearer the real one than the gap without."], "caution": "Some of these results are doubtful; see the notes after them.", "values": {"filled_shells": {"Te 5s": {"electrons_per_atom": 1.8, "centre_eV": -9.56, "lower_mark_eV": -9.8, "upper_mark_eV": -8.3}, "Te 5p": {"electrons_per_atom": 5.3, "centre_eV": -0.95, "lower_mark_eV": -1.8, "upper_mark_eV": -0.3}}, "shares_within_0.3_eV_of_the_valence_band_top_percent": {"Te 5p": 94, "the rest": 5}, "shares_within_0.3_eV_of_the_conduction_band_bottom_percent": {"Te 5s": 4, "Te 5p": 2, "the rest": 95}, "shares_of_the_highest_filled_state_percent": {"Te 5p": 97, "the rest": 3}, "shares_of_the_lowest_empty_state_percent": {"Te 5s": 23, "Te 5p": 2, "the rest": 75}}, "structure": {"origin_choice": 2, "cell": {"a": 5.036, "c": 8.423}, "sites": [["Fr", "2c", 0.25, 0.25, 0.3466], ["Li", "2a", 0.75, 0.25, 0], ["Te", "2c", 0.25, 0.25, 0.8303]], "relaxed_in": "r²SCAN+rVV10", "starting_structure": "a guess, made by putting other elements into another crystal's structure, with its cell estimated from like compounds, by learned potentials and a fit to DFT's volumes"}, "ground_state": {"method": "r²SCAN+rVV10", "program": "our DFT code", "energy_above_hull_meV_per_atom": 0, "magnetic_order": "none"}, "notes_on_the_results": {"notes": ["The rest of the states lies in shells that aren't named, such as most elements' outer s, or in no orbital, as between the atoms. At the conduction-band bottom it is so large that the named shells are a poor description. Most metals' empty p shells aren't projected on, so their neighbours' counts and shares take in part of that weight."]}, "run_times": {"this_property": ["Our DFT code, r²SCAN+rVV10 single point with density of states (6 atoms, 75 k-points, 847-point k-mesh for the density of states): 8 s on 16 vCPUs (AMD EPYC)."]}}